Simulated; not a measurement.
{"film": "amorphous In–Ga–Zn oxide (In:Ga:Zn = 2:1:1)", "defect": "an added O₂ molecule", "series": "O₂ molecules in amorphous In–Ga–Zn oxide (In:Ga:Zn = 2:1:1), from site to site", "method": "Plane-wave PAW DFT in our DFT code, at the one k-point (¼, ¼, ¼) and at the film's own fixed lattice. r²SCAN found the structures, with the middle of a smooth cutoff at 330 eV in the searches and then at 540 eV. HSE06, DD-PBE0 and HISS are single points at those structures, at 510 eV. DD-PBE0 has 1/ε∞ = 0.267 of exact exchange, by the film's calculated ε∞, and HISS is a double range-separated hybrid. An even number of electrons was relaxed without spin, and then tested for a lower magnetic state in r²SCAN, but not in the hybrids. \"HSE06, relaxed\" is no single point, but has each structure converged again in HSE06. At each charge DFT relaxed starting structures about the site. Where a first round of those gave a form of the wanted sort, with an even number of electrons, a learned potential proposed more. The lowest form of that sort was taken, which needn't be the lowest in the cell. Where hops were searched, it then settled, step by step, into any lower minimum that it reaches with its charge kept, either over less than 0.2 eV or, if that minimum is no hop away, by a way no higher than its lowest hop. The film wasn't annealed about it. The two added O stay bonded: as a molecule at 0, a superoxide at −1 and a peroxide at −2. Unlike other even forms, the molecule was relaxed with spin, as a triplet, and has to keep at least 1.4 of its spin of 2 on its own atoms. Two separate added O may lie lower, and so may the charge −4, as two oxide ions. The first starts lay within about 3.5 Å of the chosen O, and were followed wherever they relaxed to. No dispersion correction was added, which would lower a molecule's energy in the film. Its turning and rattling are treated as harmonic vibrations, which is crude in a wide void. A hop moves the defect by over 1.5 Å, or changes which anions are bonded to each other. It keeps its charge all the way, and in r²SCAN has a barrier back of at least 0.15 eV. Ways on which the charge leaves for a band weren't aimed at, and don't count. A hop may only cross the void that it's in, and leaving that can take several times as much, so the lowest doesn't show how mobile it is. It starts beside its cell's widest void, so the barriers to leaving that are probably higher than those between narrower places. Only the triplet's moves to other voids were aimed at, and at most sites only to those in which the molecule has at least 1.6 of its spin. That shuts out narrow voids, and any where it shares its spin with the film's O. A way counts if it keeps 1.4 at every minimum, though it may have less at a saddle. Splitting, or bonding to the film's O as a singlet, may be easier. A hop's barrier is r²SCAN's highest saddle over the start, with no zero-point energy or correction for images. Where it has several, those within 0.1 eV of that one were tested too, and some lower ones, as where its prefactor is large. Its rate adds the waiting time over any of them that lengthens the wait by a quarter or more in some method. An untested one may still be the slowest. A rate is along that one way, and counts no time in any minimum but the start. A hop's end may fall further. A single hop may be undone, so these aren't the activation energies of diffusion. Climbing-image nudged elastic bands (NEBs) ran towards the likeliest neighbouring minima. A saddle was sought at each hump, and any that converged was relaxed down both sides, until saddles, or NEBs with no hump, joined the two ends, or a few rounds had run. The lowest hops found are given, with each sort of end in turn. Rates are from harmonic transition-state theory with quantum modes and no thermal expansion, times Skodje and Truhlar's tunnelling factor for a parabolic barrier. A prefactor is one saddle's rate divided by exp(−barrier/kT), so it includes the zero-point energy, which the barrier leaves out. Every method's rate has r²SCAN's prefactor, in which any other mode within 15 cm⁻¹ of zero counts as 15. The modes are the whole cell's, at the lower cutoff. Structures and charges are r²SCAN's. A way that was still unjoined after a few rounds of NEBs was dropped, unless those put it under every joined hop, in which case more were run. In, Ga and Zn count as bonded to O, F or N within 2.65, 2.35 and 2.5 Å, and to Cl within 0.35 more. Two anions are bonded within 2.1 Å, or 2.3 with Cl. A metal's count of O leaves out an added O₂. Its bond to O is broken or made if it passes that length by 0.15 Å on both sides.", "film's_making": "The film is modelled by 8 cubic, periodic and stoichiometric cells of 171 atoms, with no surface and no hydrogen of their own. A learned potential cooled each from a melt, at 10 K/ps from 1,900 to 700 K, at no pressure. r²SCAN relaxed the cells to zero pressure, though a cube keeps a shear stress of about 1 GPa, and aged them: it put a vacancy (neutral, and +2) or a proton at each O, or a hydride beside each metal atom, relaxed, undid that and relaxed again, and kept any form that was over 0.04 eV lower with no O–O or metal–metal bond. A wider search can still find lower ones. A sputtered or ALD film isn't made so, and its structure may differ.", "known_errors": "At 14 sites of seven such defects in two compositions, r²SCAN's search was repeated with about twice the starts and paths. Two, of F and Cl in an O's place, found lower starts and hadn't ended. Of the others' 14 lowest barriers, eight stayed within 0.05 eV, and six fell, by 3 to 23%, so a lower hop is often missed. Converged again in cells four times as large, in r²SCAN at the lower cutoff, 13 barriers moved by 0.06 eV (root mean square; 4% of their mean), and one of them by about 20%. Another, which moves 26 atoms, didn't converge there. At the same structures, 94 r²SCAN barriers, none of them O₂'s, differed in VASP by 0.05 eV (root mean square; 4% of their mean), and the oxide ion's by 9%. Against the RPA at the same structures, 131 barriers of F, Cl, N₂ and the oxide ion differed by 8% in r²SCAN, 4% in HSE06, 5% in DD-PBE0 and 14% in HISS (root mean squares, over their mean of 1.3 eV). These defects' prefactors weren't tested, and nor was the harmonic approximation.", "lab_check": "We know of no measured barrier or rate that is surely this defect's, so these values are unchecked.", "cell": {"atoms": "In36 Ga18 Zn18 O99", "side_Å": 13.0, "film's_density_g/cm³": 6.1}, "site": "cell 4, site 163, an O that was chosen beside its cell's widest void", "charges": [{"charge": "0", "start": {"it_is": "a triplet O₂ molecule", "bonds": ["O–O at 1.219 Å"], "its_anions": [{"atom": "O", "its_metals_(and_how_many_O_each_has)": "In at 2.43 Å (5 O)", "Bader_charge_e": -0.15, "spin": 0.78}, {"atom": "O", "its_metals_(and_how_many_O_each_has)": "none", "Bader_charge_e": -0.01, "spin": 0.95}]}, "other_charges'_lowest_forms,_with_electrons_at_the_conduction_edge": {"−1": {"away_Å": 0.7, "over_this_start,_with_that_move_but_no_barrier_eV": {"r²SCAN": -0.61, "HSE06": -0.84, "DD-PBE0": -1.21, "HISS": -1.34, "HSE06, relaxed": -0.87}}, "−2": {"away_Å": 0.6, "over_this_start,_with_that_move_but_no_barrier_eV": {"r²SCAN": -0.78, "HSE06": -1.1, "DD-PBE0": -1.82, "HISS": -1.93, "HSE06, relaxed": -1.19}}}, "search": "12 relaxations at neighbouring places, 3 NEBs and 5 saddles, some of which may be the same", "hops": [{"hop": "O₂ moves to another place", "its_move_Å": 3.67, "saddles_on_the_way": 1, "film's_change": {"furthest_move": "O by 3.79 Å", "move_over_0.5_Å": "3 O", "bonds_broken": "1 In–O", "bonds_made": "1 In–O"}, "saddle": {"its_unstable_mode_moves_most": "O", "bonds": ["O–O at 1.212 Å"], "its_anions": [{"atom": "O", "its_metals_(and_how_many_O_each_has)": "In at 2.54 Å (5 O)", "Bader_charge_e": -0.14, "spin": 0.84}, {"atom": "O", "its_metals_(and_how_many_O_each_has)": "none", "Bader_charge_e": 0.0, "spin": 0.95}], "moving_O's_metals": "In at 2.54 Å (5 O)", "atoms_within_3.5_Å_of_the_moving_O_xyz": "O 0.00 0.00 0.00; O -0.02 0.44 1.13; O -1.76 1.42 -0.31; O 1.93 -1.15 0.95; In 1.75 -1.31 -1.30; O -1.47 -1.30 2.26; O 0.92 1.64 -2.33; In 2.08 2.15 -0.65; In 0.49 -2.08 2.26; In -0.82 2.56 -1.71; O 2.03 1.98 1.46; O 0.44 -3.00 -1.01; O 3.10 0.31 -1.24; O 0.50 -1.30 -3.08; In -3.11 0.25 -1.39", "imaginary_wavenumber_cm⁻¹": 98}, "end": {"it_is": "a triplet O₂ molecule", "bonds": ["O–O at 1.214 Å"], "its_anions": [{"atom": "O", "its_metals_(and_how_many_O_each_has)": "none", "Bader_charge_e": 0.0, "spin": 0.96}, {"atom": "O", "its_metals_(and_how_many_O_each_has)": "none", "Bader_charge_e": -0.16, "spin": 0.83}]}, "end_over_the_start_eV": {"r²SCAN": 0.23, "HSE06": 0.31, "DD-PBE0": 0.32, "HISS": 0.45, "HSE06, relaxed": 0.31}, "barrier_eV": {"r²SCAN": 0.81, "HSE06": 0.76, "DD-PBE0": 0.76, "HISS": 0.75, "HSE06, relaxed": 0.76}, "barrier's_range_across_methods": {"eV": 0.06, "percent_of_their_mean": 8}, "zero-point_change_eV": 0.0, "rates": {"100 °C": {"prefactor_THz": 9.5, "log10_of_the_rate_per_second": {"r²SCAN": 2.0, "HSE06": 2.7, "DD-PBE0": 2.8, "HISS": 2.8, "HSE06, relaxed": 2.8}, "range_in_decades": 0.8}, "250 °C": {"prefactor_THz": 10.0, "log10_of_the_rate_per_second": {"r²SCAN": 5.2, "HSE06": 5.7, "DD-PBE0": 5.7, "HISS": 5.8, "HSE06, relaxed": 5.7}, "range_in_decades": 0.6}, "400 °C": {"prefactor_THz": 11.0, "log10_of_the_rate_per_second": {"r²SCAN": 7.0, "HSE06": 7.3, "DD-PBE0": 7.4, "HISS": 7.4, "HSE06, relaxed": 7.4}, "range_in_decades": 0.4}}}], "notes": ["In r²SCAN, HSE06, DD-PBE0, HISS and relaxed HSE06, another charge's lowest form lies under the top of every hop that was found, so it may sooner change its charge in a film that has free electrons. Doing so in place may take more."]}], "note_on_the_runs": "A run of rough relaxations has up to four, with the time of all and the steps of the longest.", "run_times": ["rough r²SCAN relaxations of a search, in our DFT code, 3 runs (173 atoms): 1,575 to 2,141 s each on 8 vCPUs (Intel Xeon).", "rough r²SCAN bands, with their saddles and descents, in our DFT code, 3 runs (173 atoms): 5,007 to 11,983 s each on 8 vCPUs (Intel Xeon).", "r²SCAN saddle search and single point, in our DFT code (173 atoms): 1,335 s on 16 vCPUs (Intel Xeon).", "single points in HSE06, DD-PBE0, HISS, with the search for lower states, in our DFT code, 2 runs (173 atoms): 153 to 224 s each on one H100.", "HSE06 saddle search and single point, in our DFT code (173 atoms): 121 s on one H100.", "r²SCAN relaxation and single point, in our DFT code (173 atoms): 1,125 s on 16 vCPUs (Intel Xeon).", "HSE06 relaxation and single point, in our DFT code (173 atoms): 80 s on one H100.", "the whole cell's rough r²SCAN force constants, by finite differences, in our DFT code, 2 runs (173 atoms): 28,723 to 31,311 s each on 8 vCPUs (Intel Xeon)."]}